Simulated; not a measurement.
{"formula": "Mn2Bi3", "space_group": "R-3c", "property": "magnetocrystalline anisotropy and orbital moments", "method": {"name": "r²SCAN with spin–orbit coupling, in the projected form, by second variation, summed by tetrahedra, without the spins' canting", "program": "dft", "known_error": "On 20 ferromagnetic metals in our tests, given their measured structures and orders, it had the measured easy direction for 16 and the anisotropy constant within a factor of two for 10, but another order can reverse its sign. r²SCAN has no unique form for spins that can tilt. On 60 random magnets with small cells, in the DFT code but with smearing, older PAW data and coarser k-meshes, the spin–orbit part in its multicollinear form, which we trust less, differed from the projected form's by a median of 21%, and had the other sign for 6."}, "notes": ["With so heavy an element, second variation can be a third off a self-consistent result.", "The anisotropy is for 0 K, and includes the dipolar energy. We haven't tested the orbital moments against measurements.", "The remaining notes are on the crystal's structure and ground state.", "r²SCAN can give a metal moments that are too large, or that the real one lacks, and can choose the wrong order.", "r²SCAN's large moments on Mn made several metals' volumes over 5% too large in our tests."], "structure": {"cell": {"a": 7.22, "c": 17.643}, "sites": [["Mn", "12c", 0, 0, 0.1686], ["Bi", "18e", 0.3474, 0, 0.25]], "relaxed_in": "r²SCAN", "starting_structure": "a guess, made by putting other elements into a known structure and scaling its cell"}, "values": {"anisotropy_constant_MJ_per_m3": -3.18, "anisotropy_energy_meV_per_magnetic_atom": -1.3, "easy_plane_at_right_angles_to": "c", "direction_is_clear_of_the_k_point_error": true, "field_that_turns_it_out_of_the_plane_T": 13, "spin_magnetisation_T": 0.62, "orbital_moments_μB": {"spins along c": {"Mn": 0.073, "Bi": 0.041}, "spins along a": {"Mn": 0.076, "Bi": 0.027}}}, "ground_state": {"method": "r²SCAN", "program": "dft", "energy_above_hull_meV_per_atom": 111, "magnetic_order": "ferromagnetic"}, "notes_on_the_results": {"notes": ["Spin–orbit coupling is added to the collinear state by second variation. In r²SCAN the spin moments within atomic spheres are Mn 3.89, Bi −0.16 μB.", "The spins lie in the plane at right angles to c. Along c they cost 1.32 meV per magnetic atom more, so K = −3.18 MJ/m³, to within about 0.22 from the k-points and how they are summed.", "In meV per magnetic atom, the energy along a less that along c is made of −1.19 from spin–orbit coupling in second variation with smearing, −0.16 from removing the smearing and +0.03 from the dipolar fields between the atoms (without a sample's shape). Half the change in each element's spin–orbit energy is Mn +0.17, Bi +1.27. That splits what two elements cause together equally between them, and would add up to the first part if second order were exact. Here the shares add up to +1.44, which is far from it, so they are at best a rough guide to which element causes the anisotropy.", "Orbital moments are means over a site's atoms, projected on orthogonalised (Löwdin) atomic orbitals, in second variation, and positive where parallel to the atom's spin.", "As a magnet it has no easy axis, and so no magnetic hardness.", "The dipolar part is summed over the spin density of the run without spin–orbit coupling. It leaves out each atom's field on itself, taking an atom to be all the points that lie nearest to it.", "In its projected form, r²SCAN sees the spin density only along the direction that is being tested, so a tilt of the spins away from that direction has no exchange field. Symmetry lets the spins cant when they lie along some of these directions. The projected form leaves out the energy of that canting, which can exceed the whole anisotropy, and reverse its sign.", "By the DFT code's own check, second variation's spin–orbit part may be off even in sign, through terms of higher order in the coupling or too coarse a k-mesh.", "The finest k-mesh has 3,375 points. The directions' energies are summed on it by tetrahedra, which have no smearing but converge more slowly with the k-mesh. The density, the spin and orbital moments and the elements' shares have a Gaussian smearing of 0.1 eV. The PAW data and the cutoff, of 528 eV, are the defaults of the DFT code."]}, "run_times": {"this_property": ["r²SCAN single point (10 atoms, 5×5×5 k-mesh, spin-polarised): 43 s on 4 vCPUs (Intel Xeon).", "NumPy and SciPy, dipolar sum over the spin density: 18 s on 4 vCPUs (Intel Xeon).", "r²SCAN single point with force-theorem magnetic anisotropy, continued from the converged state, 2 runs (10 atoms, 5×5×5 k-mesh, spin-polarised): 7.0 min (10×10×10 k-mesh for the non-self-consistent bands) and 13 min (15×15×15 k-mesh for the non-self-consistent bands) on 4 vCPUs (Intel Xeon).", "Together these used 83 vCPU-minutes."]}}